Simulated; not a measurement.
{"formula": "Li2SrTiO4", "space_group": "P3_121", "property": "orbital make-up of the electronic states", "method": {"name": "r²SCAN, with Löwdin's projections of the states", "program": "our DFT code", "known_error": "In our tests on 61 crystals, our DFT code and VASP agreed within 0.05 eV on a centre and 1 point on a share nine times in ten, but another choice of orbitals often changes a share by 10 to 60% of itself, and typically moves a centre by 0.1 eV, or by 0.3 for an early metal's d and 0.7 for a metal's p."}, "notes": ["Our DFT code projects the states on free atoms' orbitals, made orthogonal by Löwdin's method, and our own script averages over energy, so counts and shares are approximate.", "A shell's centre is the mean energy of the middle 80% of its filled states, over all its element's atoms, and its marks are the means around their 10% and 90% points. Its count includes its share of the bonds, so a formally empty shell has one too.", "What a shell has below the lowest energy that is counted, as in the 2s bands of N, O and F, is left out, so its count can be short.", "Energies are from the valence-band top, and states are counted down to −12 eV. A shell may have gaps between its marks, so its centre is a mean and needn't be a level. Weight in a distant band can pull a mark far out, and the centre too.", "The shares of the highest filled and the lowest empty state are means over any states that are degenerate with them. Those within 0.3 eV can differ, since a flatter band nearby can outweigh that state.", "The empty d shell of Sr is projected on for the shares, and not for the counts.", "The d shell of Sr is wide enough to take in part of the neighbours' states, so its weight in the filled states can be too high.", "The remaining notes are on the crystal's structure and ground state.", "In a wide-gap oxide of Ti, V, Nb, Ta, Mo or W, the gap in r²SCAN is typically 0 to 15% below the measured edge of absorption, by our tests."], "caution": "Some of these results are doubtful; see the notes after them.", "structure": {"cell": {"a": 5.163, "c": 12.777}, "sites": [["Li", "6c", 0.0694, 0.4165, 0.4209], ["Sr", "3a", 0.4171, 0, "1/3"], ["Ti", "3b", 0.282, 0, "5/6"], ["O", "6c", 0.0462, 0.5108, 0.0527], ["O", "6c", 0.0925, 0.762, 0.4991]], "relaxed_in": "r²SCAN", "starting_structure": "a guess, made by putting other elements into another crystal's structure, and relaxing or resizing it with learned potentials"}, "values": {"filled_shells": {"Ti 3d": {"electrons_per_atom": 2.1, "centre_eV": -1.81, "lower_mark_eV": -2.5, "upper_mark_eV": -0.8}, "O 2p": {"electrons_per_atom": 5.1, "centre_eV": -1.15, "lower_mark_eV": -2.3, "upper_mark_eV": -0.2}}, "shares_within_0.3_eV_of_the_valence_band_top_percent": {"O 2p": 95, "Sr 4d": 2, "Ti 3d": 1, "the rest": 2}, "shares_within_0.3_eV_of_the_conduction_band_bottom_percent": {"Sr 4d": 25, "Ti 3d": 23, "O 2p": 10, "the rest": 42}, "shares_of_the_highest_filled_state_percent": {"O 2p": 96, "Sr 4d": 1, "the rest": 2}, "shares_of_the_lowest_empty_state_percent": {"Sr 4d": 26, "Ti 3d": 16, "O 2p": 8, "the rest": 50}}, "ground_state": {"method": "r²SCAN", "program": "our DFT code", "energy_above_hull_meV_per_atom": 0, "magnetic_order": "none"}, "notes_on_the_results": {"notes": ["The rest of the states lies in shells that aren't named, such as most elements' outer s, or in no orbital, as between the atoms. At the conduction-band bottom it is so large that the named shells are a poor description. Most metals' empty p shells aren't projected on, so their neighbours' counts and shares take in part of that weight."]}, "run_times": {"this_property": ["Our DFT code, r²SCAN single point with density of states, 2 runs (24 atoms, 108 k-points, 845-point k-mesh for the density of states): 25 to 36 s each on 16 vCPUs (AMD EPYC).", "Of these, the runs added for the analysis of the shells (methods run: r²SCAN) used 6.7 vCPU-minutes.", "Of these, the runs added for the analysis of the band edges (methods run: r²SCAN) used 9.6 vCPU-minutes.", "A calculation may also rest on runs that weren't added for it."]}}